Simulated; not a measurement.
{"reaction": "Rh(EtCp)(cod) + CH3OH → Rh(CH3O)(cod) + EtCpH", "what": "Protolysis in the gas: the CH3O of CH3OH takes the place of EtCp on Rh, and that leaves with its H.", "abbreviations": {"EtCpH": "1-ethylcyclopentadiene, C7H10", "EtCp": "ethylcyclopentadienyl, C7H9", "cod": "1,5-cyclooctadiene, C8H12"}, "about": "One reaction of two uncharged molecules in the gas. The first is a precursor for atomic layer or chemical vapour deposition, a fragment of one or the product of its earlier exchanges, and the other a co-reactant, etchant, by-product or radical that it may meet. Such reactions run where doses overlap, and are only analogues of those on a surface. The reaction was listed by rule, so the same pair may react faster in another way, and its molecules may never have been made. Each is taken as a monomer, though some, such as BH3 and many of Al's, dimerise. Formulas show which atoms are joined, and no multiple bonds.", "method": {"program": "PySCF 2.15.1, in Gaussian basis sets with density fitting. Elements beyond Kr have scalar-relativistic core potentials, and lighter ones no relativity.", "search": "The learned potential OrbMol-v2 searched each molecule's shapes, conformers and spins. It sought the path from random guesses with the bonds half made, and by drawing the free molecules together, and followed each saddle down on both sides. Isomers of one complex are taken to interconvert freely.", "structures": "The lowest few forms of each molecule and the lowest path's saddles were relaxed in ωB97X-D3(BJ), in def2-TZVP with def2-SVP on C and H. So were that path's intermediates, and the reactants' complex and the deepest one where the potential binds them by over 34 kJ/mol, in one whole spin. That functional also gave the harmonic vibrations (by finite differences), the dipoles, the Mayer bond orders and the Hirshfeld charges, whose free atoms are spherical, spin-restricted Hartree–Fock ones.", "energies": "Single points on those structures in def2-TZVPD, with no counterpoise correction. ωB97M-V is the main method, and each molecule has the spin that is lowest in it. Open shells are unrestricted, and so is a singlet saddle, pair's complex or molecule with a partly filled d shell, where ωB97X-D3(BJ) finds that lower. Those states were tested for stability only in that functional, from which the others start. The d⁰ molecules of Cr, Ru and Os were tested too, unless a doubt says otherwise, but are taken as open shells only where all four functionals prefer that by 8 kJ/mol or more, since exact exchange favours it. Other singlet molecules are restricted and untested. r²SCAN has no exact exchange, and usually puts barriers too low. Spin–orbit coupling is left out, but for the levels of free O, OH and halogen atoms, which are from separate first-order PBE0 runs in our DFT code.", "thermal_terms": "Ideal gases at 1 bar, of rigid rotors with unscaled harmonic vibrations, each in one conformer. The entropy of modes under about 100 cm⁻¹ is damped by Grimme's formula. All the methods share these terms.", "rates": "Transition-state theory from the free reactants over each saddle, with Eckart's tunnelling. That is in series with their meeting, as hard spheres 5 Å across, and with the products' parting, by detailed balance with such a meeting (or for a single product, with its falling apart at kT/h). They're forward rates, in the limit of high pressure, with any complex in a steady state. An error of 10 kJ/mol changes one eightfold at 300 °C. The shared entropies' error can be tenfold too, and isn't in the spread."}, "known_errors": ["Against measurements on small molecules, ωB97M-V missed three of our five marks. Its reaction enthalpies are off by 7 kJ/mol on average (8%) in 27 cases with no transition metal, which passed, and by 20 (24%) in 14 with one, which missed. Its 16 rates of abstraction are off threefold on average, which passed. Its 12 other rates are off twentyfold, and their changes between like cases by 106%, which missed. The worst are its only two of transition metals: Ti(NMe2)4 with NH3 is ten million times too slow, for no known reason, and Fe(CO)4 with H2, which changes spin, 20,000 times too fast. Its 20 activation energies are off by 7 kJ/mol (42%), which missed. In that order CCSD(T), which lacks that Ti case, is off by 6%, 16%, elevenfold, eightfold and 21%. Four more cases have no calculated rate. Nearly all the rates are of silanes and germanes, and none is of Mo, W, Ru, Rh or Ir, nor of an exchange between centres, a silylation, an addition to an oxo or a transfer of O.", "In 47 random cases with a rate, most of them small, a separate search from other random starts gave one over ten times higher in 1 (2%), by 300,000 times, and over ten times lower in 2.", "DFT refines only the potential's lowest saddle for a stage, unless that fails. "], "molecules": {"Rh(EtCp)(cod)": {"spin": "singlet", "reacting_bonds": ["Rh–C 2.21 Å, order 0.45; summed over that group's 5 donor atoms, 1.80"], "charges_e": ["Rh +0.35"], "dipole_D": 0.41, "symmetry_number": 1}, "CH3OH": {"spin": "singlet", "reacting_bonds": ["H–O 0.96 Å, order 0.98"], "dipole_D": 1.78, "symmetry_number": 1}, "Rh(CH3O)(cod)": {"spin": "singlet", "reacting_bonds": ["Rh–O 1.97 Å, order 0.61"], "charges_e": ["Rh +0.34"], "dipole_D": 2.54, "symmetry_number": 1}, "EtCpH": {"spin": "singlet", "reacting_bonds": ["H–C 1.11 Å, order 0.92"], "dipole_D": 0.76, "symmetry_number": 1}}, "reaction_enthalpy_at_298_K_kJ_mol": {"ωB97M-V": 165.9, "PW6B95-D3(BJ)": 162.6, "PBE0-D3(BJ)": 161.4, "r²SCAN-D4": 147.2, "range": "18.7 kJ/mol, 12% of their mean size", "signs": "agree"}, "of_which_zero_point_kJ_mol": -6.1, "reaction_entropy_at_298_K_J_mol_K": 27.4, "ωB97M-V_reaction_free_energy_at_1_bar_kJ_mol": {"100 °C": 155.5, "200 °C": 152.5, "300 °C": 149.4, "400 °C": 146.4}, "paths": [{"whole_spin": "singlet", "tries": 208, "path": "The lowest found. A lower one may exist.", "stages": [{"saddle_between": "the reactants' complex and the products' complex, by descents on the potential, whose saddle is like this one", "imaginary_mode_cm-1": "678i", "enthalpy_over_the_free_reactants_at_298_K_kJ_mol": {"ωB97M-V": 109.1, "PW6B95-D3(BJ)": 109.2, "PBE0-D3(BJ)": 99.7, "r²SCAN-D4": 77.9, "range": "31.3 kJ/mol, 32% of their mean size", "signs": "agree"}, "of_which_zero_point_kJ_mol": -6.7, "entropy_at_298_K_J_mol_K": -172.8, "parting": ["Rh–C 2.36 Å, order 0.35; summed over that group's 5 donor atoms, 0.60", "H–O 1.39 Å, order 0.25"], "forming": ["Rh–O 2.03 Å, order 0.40", "H–C 1.25 Å, order 0.63"], "charge_on_the_first_reactants_atoms_e": 0.12, "structure_Å": "Rh 0.00 0.00 0.00; C -2.02 0.02 3.02; H -2.85 0.49 3.58; H -2.21 0.15 1.94; H -2.05 -1.07 3.22; C -0.67 0.63 3.41; H -0.53 0.53 4.50; H -0.68 1.71 3.18; C 0.50 -0.01 2.72; C 0.93 -1.39 2.88; H 0.70 -1.96 3.78; C 2.22 -1.50 2.17; H 2.82 -2.41 2.11; C 2.45 -0.33 1.50; H 3.28 -0.13 0.82; C 1.37 0.61 1.82; H 1.41 1.68 1.66; C -0.58 -0.48 -1.96; H -0.37 -1.55 -2.10; C -1.71 -0.15 -1.18; H -2.29 -0.98 -0.77; C -2.45 1.17 -1.24; H -3.12 1.21 -0.37; H -3.11 1.21 -2.13; C -1.50 2.37 -1.21; H -2.01 3.24 -0.76; H -1.22 2.69 -2.22; C -0.24 2.06 -0.41; H -0.17 2.59 0.55; C 0.96 1.60 -0.98; H 1.89 1.83 -0.44; C 1.16 1.28 -2.44; H 2.10 0.71 -2.53; H 1.31 2.21 -3.03; C 0.01 0.44 -3.02; H -0.77 1.08 -3.44; H 0.39 -0.17 -3.86; C -0.50 -3.03 -0.01; H 0.42 -3.23 -0.60; H -0.65 -3.89 0.67; H -1.36 -3.03 -0.71; O -0.43 -1.85 0.73; H 0.22 -1.85 1.95"}], "lowest_complexes_found": [{"what": "the products' complex", "enthalpy_over_the_free_reactants_at_298_K_kJ_mol": {"ωB97M-V": 87.4, "PW6B95-D3(BJ)": 89.4, "PBE0-D3(BJ)": 89.0, "r²SCAN-D4": 70.5, "range": "18.9 kJ/mol, 22% of their mean size", "signs": "agree"}, "entropy_at_298_K_J_mol_K": -157.9, "parting": ["Rh–C 2.42 Å, order 0.31; summed over that group's 5 donor atoms, 0.61", "H–O 4.50 Å, order 0.00"], "forming": ["Rh–O 1.98 Å, order 0.57", "H–C 1.10 Å, order 0.91"], "charge_on_the_first_reactants_atoms_e": 0.28}]}], "rates": {"°C": [100, 200, 300, 400], "log10_rate_constant_cm3_per_molecule_and_s": {"ωB97M-V": [-31.4, -27.5, -25.2, -23.6], "PW6B95-D3(BJ)": [-31.1, -27.4, -25.2, -23.6], "PBE0-D3(BJ)": [-30.7, -26.5, -24.4, -22.9], "r²SCAN-D4": [-28.7, -24.5, -22.4, -21.2], "range": [2.7, 3.0, 2.8, 2.4]}, "ωB97M-V_log10_chance_per_collision": [-22.1, -18.1, -15.9, -14.4], "ωB97M-V_limited_at_300_°C_by": "a saddle", "ωB97M-V_tunnelling_factor_at_the_highest_saddle": [1.0, 1.0, 1.0, 1.0]}, "run_times": ["search over shapes, conformers and spins, with the learned potential OrbMol-v2, 2 runs (26 to 37 atoms): 139 to 287 s each on 16 vCPUs (AMD EPYC).", "ωB97X-D3(BJ) relaxations and vibrations, and single points in four functionals, in PySCF (37 atoms): 8,662 s on 16 vCPUs (Intel Xeon).", "search over shapes, conformers and spins, with the learned potential OrbMol-v2, 2 runs (6 to 17 atoms): 12 to 39 s each on 4 vCPUs (AMD EPYC).", "ωB97X-D3(BJ) relaxations and vibrations, and single points in four functionals, in PySCF, 2 runs (6 to 17 atoms): 31 to 633 s each on 4 vCPUs (AMD EPYC).", "ωB97X-D3(BJ) relaxations and vibrations, and single points in four functionals, in PySCF (26 atoms): 6,505 s on 8 vCPUs (AMD EPYC).", "search for a reaction's path, with the learned potential OrbMol-v2 (43 atoms): 4,701 s on 16 vCPUs (AMD EPYC).", "ωB97X-D3(BJ) saddle search and vibrations, and single points in four functionals, in PySCF (43 atoms): 10,480 s on 16 vCPUs (AMD EPYC).", "ωB97X-D3(BJ) relaxation of a complex, its vibrations, and single points in four functionals, in PySCF (43 atoms): 11,530 s on 16 vCPUs (AMD EPYC).", "search for a reaction's path, with the learned potential OrbMol-v2 (43 atoms): 2,839 s on 32 vCPUs (AMD EPYC)."]}